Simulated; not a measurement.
{"series": "Wet etching by two HF, with 3 further water molecules: M(OH)₂ with two M′H₃ groups, one of which leaves", "what_changes": "the elements M and M′", "about": "These values are gathered from the members' own records, and the series may have further members that aren't given here. A pair of members is compared in the methods that have both. The methods disagree on it if two put it in opposite orders, each by more than any stated margin, and it's otherwise too close to tell if one is within that margin. Signs are counted likewise. A percentage is null where the mean size is within the margin. Agreement between methods doesn't show that they're right.", "quantities": [{"quantity": "the free-energy barrier at 25 °C, in kJ/mol, as the largest rise from the separate reactants, their complex or an intermediate", "methods_and_checks": ["Each cluster is a free molecule, whose name gives the bond that breaks after a dash, or as atoms 1 and 2 of its SMILES, and one step's rate isn't a film's etch rate. The functionals' values are def2-TZVPD single points by PySCF 2.15.1, in SMD water unless another continuum is named, on B3LYP-D4's structures, which a learned potential proposed, and with B3LYP-D4's vibrations. Any CCSD(T) is Psi4 1.11's DLPNO, with MP2's correction to the basis limit and ωB97M-V's solvation. The separate reactants are the cluster alone, and the etchant with its waters, each at 1 mol/L but for water, which is pure. Every method's barrier is along the path whose top is the lowest found by ωB97M-V, though it may start from a minimum beside that path, and every method's highest free energy is on that same path, which needn't be the lowest by the other methods. These calculations missed their check against measurements. ωB97M-V's barriers are 13 kJ/mol (17%) off on average for molecules in water, and order 49 of 53 clearly different pairs rightly, but its differences are about as far off as the measured ones are large. Against films' etch rates it's 27 kJ/mol (30%) off for Si, Ge and their compounds, and 44 (54%) too low for metals' oxides. It orders only 24 of 35 clear pairs of films rightly, and wrongly makes nitride faster than silica in dilute HF, and Ge slower than Si in H₂O₂.", "The etchant's parts start together, and the cost of bringing them together from a dilute bath is left out."], "members": [{"member": "Si(SiH₃)(OH)₂–SiH₃", "note": "Associative. Its zero leaves out the coming together of HF and HF from a dilute bath, whose free energy is +4 kJ/mol by ωB97M-V at 1 mol/L, from three waters round each.", "ωB97M-V": 74.7, "PBE0-D3(BJ)": 77.4, "r²SCAN-D4": 71.8, "LC-ωPBE-D3(BJ)": 94.7, "CCSD(T)": 86.9, "ωB97M-V in C-PCM": 85.1}, {"member": "Si(GeH₃)(OH)₂–GeH₃", "note": "Associative. Its zero leaves out the coming together of HF and HF from a dilute bath, whose free energy is +4 kJ/mol by ωB97M-V at 1 mol/L, from three waters round each.", "ωB97M-V": 63.1, "PBE0-D3(BJ)": 67.6, "r²SCAN-D4": 58.6, "LC-ωPBE-D3(BJ)": 86.0, "ωB97M-V in C-PCM": 72.0}, {"member": "Ge(SiH₃)(OH)₂–SiH₃", "note": "Direct. Its zero leaves out the coming together of HF and HF from a dilute bath, whose free energy is +4 kJ/mol by ωB97M-V at 1 mol/L, from three waters round each.", "ωB97M-V": 151.7, "PBE0-D3(BJ)": 148.6, "r²SCAN-D4": 142.7, "LC-ωPBE-D3(BJ)": 166.7, "ωB97M-V in C-PCM": 162.3}, {"member": "Ge(GeH₃)(OH)₂–GeH₃", "note": "Associative. Its zero leaves out the coming together of HF and HF from a dilute bath, whose free energy is +4 kJ/mol by ωB97M-V at 1 mol/L, from three waters round each. Its record lists a doubt.", "ωB97M-V": 144.4, "PBE0-D3(BJ)": 144.9, "r²SCAN-D4": 135.0, "LC-ωPBE-D3(BJ)": 163.7, "ωB97M-V in C-PCM": 152.2}], "agreement": {"margin": 4.0, "all methods": {"on_each_member's_sign": {"agree": 4, "disagree": 0}, "on_each_pair's_order": {"agree": 5, "disagree": 0, "too_close_to_tell": 1}}, "PBE0-D3(BJ) against ωB97M-V": {"on_each_member's_sign": {"agree": 4, "disagree": 0}, "on_each_pair's_order": {"agree": 5, "disagree": 0, "too_close_to_tell": 1}, "mean_difference": 1.15, "mean_absolute_difference_as_percent_of_the_mean_size": 2.5, "mean_absolute_difference_in_changes_between_members_as_percent_of_their_mean_size": 7.5}, "r²SCAN-D4 against ωB97M-V": {"on_each_member's_sign": {"agree": 4, "disagree": 0}, "on_each_pair's_order": {"agree": 6, "disagree": 0}, "mean_difference": -6.45, "mean_absolute_difference_as_percent_of_the_mean_size": 5.9, "mean_absolute_difference_in_changes_between_members_as_percent_of_their_mean_size": 7.2}, "LC-ωPBE-D3(BJ) against ωB97M-V": {"on_each_member's_sign": {"agree": 4, "disagree": 0}, "on_each_pair's_order": {"agree": 5, "disagree": 0, "too_close_to_tell": 1}, "mean_difference": 19.3, "mean_absolute_difference_as_percent_of_the_mean_size": 17.8, "mean_absolute_difference_in_changes_between_members_as_percent_of_their_mean_size": 7.3}, "ωB97M-V in C-PCM against ωB97M-V": {"on_each_member's_sign": {"agree": 4, "disagree": 0}, "on_each_pair's_order": {"agree": 6, "disagree": 0}, "mean_difference": 9.42, "mean_absolute_difference_as_percent_of_the_mean_size": 8.7, "mean_absolute_difference_in_changes_between_members_as_percent_of_their_mean_size": 3.0}}}, {"quantity": "the path's highest free energy above the separate reactants at 25 °C, in kJ/mol", "methods_and_checks": ["Each cluster is a free molecule, whose name gives the bond that breaks after a dash, or as atoms 1 and 2 of its SMILES, and one step's rate isn't a film's etch rate. The functionals' values are def2-TZVPD single points by PySCF 2.15.1, in SMD water unless another continuum is named, on B3LYP-D4's structures, which a learned potential proposed, and with B3LYP-D4's vibrations. Any CCSD(T) is Psi4 1.11's DLPNO, with MP2's correction to the basis limit and ωB97M-V's solvation. The separate reactants are the cluster alone, and the etchant with its waters, each at 1 mol/L but for water, which is pure. Every method's barrier is along the path whose top is the lowest found by ωB97M-V, though it may start from a minimum beside that path, and every method's highest free energy is on that same path, which needn't be the lowest by the other methods. These calculations missed their check against measurements. ωB97M-V's barriers are 13 kJ/mol (17%) off on average for molecules in water, and order 49 of 53 clearly different pairs rightly, but its differences are about as far off as the measured ones are large. Against films' etch rates it's 27 kJ/mol (30%) off for Si, Ge and their compounds, and 44 (54%) too low for metals' oxides. It orders only 24 of 35 clear pairs of films rightly, and wrongly makes nitride faster than silica in dilute HF, and Ge slower than Si in H₂O₂.", "The etchant's parts start together, and the cost of bringing them together from a dilute bath is left out."], "members": [{"member": "Si(SiH₃)(OH)₂–SiH₃", "ωB97M-V": 74.7, "PBE0-D3(BJ)": 77.4, "r²SCAN-D4": 71.8, "LC-ωPBE-D3(BJ)": 94.7, "CCSD(T)": 86.9, "ωB97M-V in C-PCM": 85.1}, {"member": "Si(GeH₃)(OH)₂–GeH₃", "ωB97M-V": 63.1, "PBE0-D3(BJ)": 67.6, "r²SCAN-D4": 58.6, "LC-ωPBE-D3(BJ)": 86.0, "ωB97M-V in C-PCM": 72.0}, {"member": "Ge(SiH₃)(OH)₂–SiH₃", "ωB97M-V": 151.7, "PBE0-D3(BJ)": 148.6, "r²SCAN-D4": 142.7, "LC-ωPBE-D3(BJ)": 166.7, "ωB97M-V in C-PCM": 162.3}, {"member": "Ge(GeH₃)(OH)₂–GeH₃", "ωB97M-V": 144.4, "PBE0-D3(BJ)": 144.9, "r²SCAN-D4": 135.0, "LC-ωPBE-D3(BJ)": 163.7, "ωB97M-V in C-PCM": 152.2}], "agreement": {"margin": 4.0, "all methods": {"on_each_member's_sign": {"agree": 4, "disagree": 0}, "on_each_pair's_order": {"agree": 5, "disagree": 0, "too_close_to_tell": 1}}, "PBE0-D3(BJ) against ωB97M-V": {"on_each_member's_sign": {"agree": 4, "disagree": 0}, "on_each_pair's_order": {"agree": 5, "disagree": 0, "too_close_to_tell": 1}, "mean_difference": 1.15, "mean_absolute_difference_as_percent_of_the_mean_size": 2.5, "mean_absolute_difference_in_changes_between_members_as_percent_of_their_mean_size": 7.5}, "r²SCAN-D4 against ωB97M-V": {"on_each_member's_sign": {"agree": 4, "disagree": 0}, "on_each_pair's_order": {"agree": 6, "disagree": 0}, "mean_difference": -6.45, "mean_absolute_difference_as_percent_of_the_mean_size": 5.9, "mean_absolute_difference_in_changes_between_members_as_percent_of_their_mean_size": 7.2}, "LC-ωPBE-D3(BJ) against ωB97M-V": {"on_each_member's_sign": {"agree": 4, "disagree": 0}, "on_each_pair's_order": {"agree": 5, "disagree": 0, "too_close_to_tell": 1}, "mean_difference": 19.3, "mean_absolute_difference_as_percent_of_the_mean_size": 17.8, "mean_absolute_difference_in_changes_between_members_as_percent_of_their_mean_size": 7.3}, "ωB97M-V in C-PCM against ωB97M-V": {"on_each_member's_sign": {"agree": 4, "disagree": 0}, "on_each_pair's_order": {"agree": 6, "disagree": 0}, "mean_difference": 9.42, "mean_absolute_difference_as_percent_of_the_mean_size": 8.7, "mean_absolute_difference_in_changes_between_members_as_percent_of_their_mean_size": 3.0}}}]}